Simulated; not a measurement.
{"property": "how strain changes a point defect's energies", "host": "4H-SiC", "formula": "SiC", "defect": "As on a site of Si", "symbol": "As_Si", "method": "Plane-wave PAW DFT, in a supercell of 160 sites with one k-point away from Γ, Gaussian smearing of 0.01 eV and no symmetry, at 0 K and without vibrations, dispersion or spin–orbit coupling. Each charge starts from its own lowest site, structure and spin, which a search of many sites, rebonded shapes and random moves had found in r²SCAN and HSE06, without strain and with an older build. HSE06 relaxed the atoms to 0.005 eV/Å without strain, and to 0.01 at each strain of the series. DD-r²SCAN and r²SCAN each moved the atoms again, without strain. Each method has its own lattice and elastic constants, and its cutoff's middle is 390 eV in HSE06, 450 eV in DD-r²SCAN and 450 eV in r²SCAN. DD-r²SCAN is a dielectric-dependent global hybrid on r²SCAN, whose 15.1% of exact exchange is the inverse of r²SCAN's optical permittivity. G₀W₀ gives only the slope of the host's gap, on r²SCAN's orbitals and lattice and among 6×6×2 k-points. Each relaxed cell was searched for lower electronic states. A strained one starts from the unstrained structure and magnetic order, so another form may come lower under strain. Dipoles come from the stress less the perfect supercell's, averaged over the defect's own symmetry. Charged formation energies have Kumagai and Oba's correction, with r²SCAN's static permittivity and its slope in the strain. Their dipoles take the band edge's own slope, in place of the program's estimated offset.", "known_error": "Against measurements, and as a share of their mean size, HSE06 missed the volumes of 12 dopants in Si, Ge, GaAs and diamond by 20% on average, the pressure shifts of 16 levels in Si, Ge, GaAs and InP by 19%, and the traceless dipoles of 6 defects in Si and diamond by 26%, with every clear sign right. Most of those levels' shifts are largely the band's own. No other host was checked, and so no oxide or nitride.", "definitions": "Strain and stress are positive in tension. The conventional cell's a lies along x and its b in the plane of x and y, and tensors are listed as xx, yy, zz, yz, xz and xy. The elastic dipole is minus the formation energy's slope in the strain, with the atoms' chemical potentials fixed. The relaxation volume is that energy's slope in the pressure, where 1 Å³ is 6.24 meV/GPa. It's the crystal's change of volume at a fixed number of sites. An atom's listed neighbours are only its nearest, and may leave out bonds that are over about a tenth longer. A charged defect's values depend on where its electrons go, and have the Fermi level tied to the valence band's top unless they name the conduction band. Where a strain splits either edge, dipoles and slopes take its mean, while the series takes the highest valence state and the lowest conduction one. Under biaxial strain the crystal is a film on the named plane with a free face, and under uniaxial stress a bar along the named direction with free sides, both by linear elasticity. The values hold only for the printed form and its copies under the host's symmetry. Any form on an unlike site or along an unlike bond (basal instead of along c, or the reverse) wasn't strained, though it can lie close in energy and have slopes of the other sign.", "notes": [], "host_crystal": {"space_group": "P6_3mc", "a_b_c_Å": {"HSE06": [3.073, 3.073, 10.056], "DD-r²SCAN": [3.069, 3.069, 10.048], "r²SCAN": [3.078, 3.078, 10.077]}, "volume_per_atom_Å3": {"HSE06": 10.28, "DD-r²SCAN": 10.25, "r²SCAN": 10.33}, "bulk_modulus_GPa": {"HSE06": 233, "DD-r²SCAN": 235, "r²SCAN": 227}, "elastic_constants_in_HSE06_GPa": {"C11": 528, "C12": 115, "C13": 58, "C33": 577, "C44": 171, "C66": 207}, "band_gap_eV": {"HSE06": 3.15, "DD-r²SCAN": 3.51, "r²SCAN": 2.61}, "gap_under_pressure_meV_per_GPa": {"HSE06": 2.4, "DD-r²SCAN": 3.0, "r²SCAN": 2.2, "G₀W₀": 4.4}, "dipole_to_add_per_unit_charge_for_the_conduction_band_in_HSE06_eV": [-2.6, -2.6, 6.7, 0.0, 0.0, 0.0]}, "states": [{"charge": 1, "net_spin_μB": 0, "structure_in_HSE06": {"point_group_within_0.1_Å": "3m", "in_words": "One As has 4 C at 1.91 to 1.92 Å, and lies on a site of Si, which in the perfect crystal has 4 neighbours at a mean 1.88 Å.", "nearest_atoms_Å": ["As 0.00 0.00 0.00", "C 1.56 -0.90 -0.64", "C -1.56 -0.90 -0.64", "C 0.00 0.00 1.92", "C 0.00 1.80 -0.64"]}, "Bader_charges_and_volumes_in_HSE06": "As +1.50 e and 10.7 Å³; the perfect host's C -2.86 e and 16.3 Å³; the perfect host's Si +2.86 e and 4.3 Å³", "elastic_dipole_eV": {"HSE06": [4.0, 4.0, 0.1, 0.0, 0.0, 0.0], "DD-r²SCAN": [4.1, 4.1, 0.1, 0.0, 0.0, 0.0], "r²SCAN": [4.4, 4.4, 0.3, 0.0, 0.0, 0.0]}, "relaxation_volume_Å3": {"HSE06": 1.9, "DD-r²SCAN": 1.9, "r²SCAN": 2.1}, "relaxation_volume_with_the_Fermi_level_at_the_conduction_band_Å3": {"HSE06": 2.2, "DD-r²SCAN": 2.3, "r²SCAN": 2.5}, "slopes_of_the_formation_energy": {"meV_per_%_of_biaxial_strain": {"(0 0 1)": {"HSE06": -81, "DD-r²SCAN": -81, "r²SCAN": -87}}, "meV_per_%_of_strain_under_uniaxial_stress": {"[1 0 0]": {"HSE06": -32, "DD-r²SCAN": -32, "r²SCAN": -35}}}}], "agreement_of_the_methods": "Each of the defect's volumes and slopes has 3 methods. Of the 4 that aren't close to zero, they agree on every sign, and their range is a median 9% of the largest size.", "series_in_HSE06": {"hydrostatic_pressure": {"volume_change_%": [-1.5, 0.0, 1.5], "pressure_GPa": [3.6, 0.0, -3.38], "band_gap_eV": [3.154, 3.146, 3.137], "charge_+1": {"change_in_formation_energy_meV": [41, 0, -40], "the_same_at_the_conduction_band_meV": [49, 0, -49], "mean_distance_from_As_to_its_4_nearest_C_Å": [1.905, 1.914, 1.924]}}, "biaxial_strain_on_(0 0 1)": {"strain_%": [-2.0, -1.0, 0.0, 1.0, 2.0], "stress_GPa": [-13.71, -6.58, 0.0, 6.06, 11.62], "volume_change_per_unit_strain": 1.8, "band_gap_eV": [2.986, 3.073, 3.146, 3.145, 3.042], "rise_of_the_valence_top_beyond_its_mean_slope_meV": [14, 3, 0, 62, 158], "charge_+1": {"change_in_formation_energy_meV": [181, 86, 0, -17, 2], "the_same_at_the_conduction_band_meV": [22, 13, 0, -18, -102], "mean_distance_from_As_to_its_4_nearest_C_Å": [1.892, 1.903, 1.914, 1.925, 1.937]}}, "uniaxial_stress_along_[1 0 0]": {"strain_%": [-1.0, 0.0, 1.0], "stress_GPa": [-5.12, 0.0, 4.87], "volume_change_per_unit_strain": 0.71, "band_gap_eV": [3.04, 3.146, 3.068], "rise_of_the_valence_top_beyond_its_mean_slope_meV": [55, 0, 50], "charge_+1": {"change_in_formation_energy_meV": [87, 0, 18], "the_same_at_the_conduction_band_meV": [-19, 0, -60], "mean_distance_from_As_to_its_4_nearest_C_Å": [1.91, 1.914, 1.919]}}}, "run_times": ["HSE06 relaxation and search for lower states of the perfect supercell, in the DFT code (160 atoms): 23 s on one H100.", "HSE06 relaxation and search for lower states, in the DFT code (160 atoms): 24 s on one H200.", "HSE06 relaxations and searches for lower states under strain of the perfect supercell, in the DFT code, 3 runs (160 atoms): 32 to 58 s each on one H200.", "HSE06 relaxations and searches for lower states under strain, in the DFT code (160 atoms): 157 s on one H200.", "DD-r²SCAN relaxation and search for lower states of the perfect supercell, in the DFT code (160 atoms): 25 s on one H200.", "DD-r²SCAN relaxation and search for lower states, in the DFT code (160 atoms): 31 s on one H200.", "r²SCAN relaxation and search for lower states of the perfect supercell, in the DFT code (160 atoms): 68 s on 8 vCPUs (AMD EPYC).", "r²SCAN relaxation and search for lower states, in the DFT code (160 atoms): 67 s on 8 vCPUs (AMD EPYC)."]}